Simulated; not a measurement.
{"formula": "Ba4SrRu3O12", "space_group": "P6_3mc", "property": "effective masses", "method": {"name": "r²SCAN without spin–orbit coupling or phonons, as the bare bands' conductivity masses, averaged over each edge's carriers at 300 K", "program": "The DFT code and BoltzTraP2 26.3.1"}, "notes": ["A carrier's mass is the harmonic mean over directions.", "The distance to the next band is the least at one k-point, among the states within 0.1 eV of the edge.", "A density-of-states mass is that of one band with both spins which would hold as many carriers.", "The moments are held in their order, which a real crystal may have lost at 300 K. Another order, even of nearly the same energy, can halve or double a heavy mass.", "The remaining notes are on the crystal's structure and ground state.", "r²SCAN can choose the wrong magnetic order, or give one to a crystal that really has none."], "caution": "Some of these results are doubtful; see the notes after them.", "structure": {"cell": {"a": 5.878, "c": 19.72}, "sites": [["Ba", "2a", 0, 0, 0], ["Ba", "2b", "1/3", "2/3", 0.1241], ["Ba", "2b", "1/3", "2/3", 0.3439], ["Ba", "2b", "1/3", "2/3", 0.738], ["Sr", "2b", "1/3", "2/3", 0.9311], ["Ru", "2a", 0, 0, 0.1725], ["Ru", "2a", 0, 0, 0.303], ["Ru", "2b", "1/3", "2/3", 0.5594], ["O", "6c", 0.1549, 0.8451, 0.855], ["O", "6c", 0.1555, 0.8445, 0.2352], ["O", "6c", 0.1662, 0.8338, 0.6195], ["O", "6c", 0.486, 0.514, 0.507]], "relaxed_in": "r²SCAN", "starting_structure": "a guess, made by putting other elements into another crystal's structure, and relaxing or resizing it with learned potentials"}, "values": {"electron_mass_mₑ": 10, "electron_masses_by_direction_mₑ": {"in the ab plane": 9.5, "along c": 13}, "electron_density_of_states_mass_mₑ": 7.8, "effective_density_of_conduction_states_at_300_K_per_cm3": 5.5e+20, "conduction_bottom_at": "M", "distance_to_the_next_conduction_band_of_its_spin_eV": 0.0, "distance_to_the_conduction_bottom_of_the_other_spin_eV": 0.06, "hole_mass_mₑ": 4.8, "hole_masses_by_direction_mₑ": {"in the ab plane": 5.1, "along c": 4.4}, "hole_density_of_states_mass_mₑ": 3.3, "effective_density_of_valence_states_at_300_K_per_cm3": 1.5e+20, "valence_top_at": "K", "distance_to_the_next_valence_band_of_its_spin_eV": 0.0, "distance_to_the_valence_top_of_the_other_spin_eV": 0.2}, "ground_state": {"method": "r²SCAN", "program": "dft", "energy_above_hull_meV_per_atom": 5, "magnetic_order": "ferrimagnetic"}, "notes_on_the_results": {"notes": ["The gap of these bands, 0.65 eV, is well under HSE06's, 1.71, so their edges may be other states than the real ones, or have other shapes.", "The interpolation failed our checks on a uniform k-mesh of 147 points, so these masses are from one of 300, with any finer points near the band edges.", "The remaining notes are on the crystal's structure and ground state.", "Without a U, the gap in r²SCAN of a compound with moments on an open d shell can be several times too narrow.", "The ground state leaves out spin–orbit coupling, which is strong on Ru, and can change or remove the moments, and with them the order and any gap."], "on_the_method": {"known_error": "We have no test on magnets or on bands as narrow as its electrons' and holes', whose masses depend strongly on the functional, and whose real carriers often hop as small polarons."}}, "run_times": {"this_property": ["r²SCAN single point with band energies, 10 runs (40 atoms, 96 k-points, spin-polarised): from 64 s (bands at 16 k-points) to 9.6 min (bands at 320 k-points) on 16 vCPUs (AMD EPYC), summing to 49 min.", "BoltzTraP2, band interpolation and Boltzmann transport, 2 runs (40 atoms, 18 bands): 5 s (32 irreducible k-points) and 33 s (313 irreducible k-points) on 4 vCPUs (AMD EPYC).", "Together these used 13 vCPU-hours."]}}